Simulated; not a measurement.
{"series": "The 180° wall on (010), with the tetragonal pattern kept and the polar layers in register, moving so that each oxygen stays within its own tetrahedron of cations, with Al in place of a cation, with a charge of −1, at (0, 0, 0) of the non-polar parent's cell, in a supercell of 216 sites", "what_changes": "the crystal", "about": "These values are gathered from the members' own records, and the series may have further members that aren't given here. A pair of members is compared in the methods that have both. The methods disagree on it if two put it in opposite orders, each by more than any stated margin, and it's otherwise too close to tell if one is within that margin. Signs are counted likewise. A percentage is null where the mean size is within the margin. Agreement between methods doesn't show that they're right.", "quantities": [{"quantity": "the defect's binding energy to the wall, in eV", "methods_and_checks": ["Plane-wave PAW DFT at 0 K in the DFT code. The structures are r²SCAN+rVV10's, and the other methods are single points on those, scaled to their own lattices. No measured binding energy was found. In cells of 1.5 to 2.25 times the area, those of 54 cases in wurtzites changed on average by 7% of their mean size (one more took another form), three in PbTiO₃ by 27% and nine in HfO₂ by 23%."], "members": [{"member": "HfO₂", "note": "At 2 of its places the flat wall was no minimum, and all or part of it moved with no barrier.", "r²SCAN+rVV10": 0.295, "r²SCAN": 0.325, "PBEsol": 0.29, "LDA": 0.297, "HSE06": 0.319}, {"member": "Hf₀.₅Zr₀.₅O₂ (ordered, in planes that alternate along c)", "note": "At 2 of its places the flat wall was no minimum, and all or part of it moved with no barrier. At its lowest place the wall is partway through a step. Holding it there costs more for a larger area, so the binding depends on the defects' spacing.", "r²SCAN+rVV10": 0.382, "r²SCAN": 0.357, "PBEsol": 0.332, "LDA": 0.428, "HSE06": 0.336}], "agreement": {"margin": 0.02, "all methods": {"on_each_member's_sign": {"agree": 2, "disagree": 0}, "on_each_pair's_order": {"agree": 0, "disagree": 0, "too_close_to_tell": 1}}, "r²SCAN against r²SCAN+rVV10": {"on_each_member's_sign": {"agree": 2, "disagree": 0}, "on_each_pair's_order": {"agree": 1, "disagree": 0}, "mean_difference": 0.0025, "mean_absolute_difference_as_percent_of_the_mean_size": 8.1, "mean_absolute_difference_in_changes_between_members_as_percent_of_their_mean_size": 63.2}, "PBEsol against r²SCAN+rVV10": {"on_each_member's_sign": {"agree": 2, "disagree": 0}, "on_each_pair's_order": {"agree": 1, "disagree": 0}, "mean_difference": -0.0275, "mean_absolute_difference_as_percent_of_the_mean_size": 8.1, "mean_absolute_difference_in_changes_between_members_as_percent_of_their_mean_size": 51.7}, "LDA against r²SCAN+rVV10": {"on_each_member's_sign": {"agree": 2, "disagree": 0}, "on_each_pair's_order": {"agree": 1, "disagree": 0}, "mean_difference": 0.024, "mean_absolute_difference_as_percent_of_the_mean_size": 7.1, "mean_absolute_difference_in_changes_between_members_as_percent_of_their_mean_size": 50.6}, "HSE06 against r²SCAN+rVV10": {"on_each_member's_sign": {"agree": 2, "disagree": 0}, "on_each_pair's_order": {"agree": 0, "disagree": 0, "too_close_to_tell": 1}, "mean_difference": -0.011, "mean_absolute_difference_as_percent_of_the_mean_size": 10.3, "mean_absolute_difference_in_changes_between_members_as_percent_of_their_mean_size": 80.5}}}, {"quantity": "the highest climb to pass the defect, in the harder direction, less the clean wall's barrier, in eV", "methods_and_checks": ["Plane-wave PAW DFT at 0 K in the DFT code. The structures are r²SCAN+rVV10's, and the other methods are single points on those, scaled to their own lattices. These barriers are for a periodic cell, and none has been checked against a measurement. In AlN eight defects' effects on one changed by 100% of their mean size, on average, in a cell of twice the area."], "members": [{"member": "HfO₂", "note": "At 2 of its places the flat wall was no minimum, and all or part of it moved with no barrier. The LDA's value may leave out a well halfway through the step.", "r²SCAN+rVV10": 0.296, "r²SCAN": 0.325, "PBEsol": 0.291, "LDA": 0.299, "HSE06": 0.32}, {"member": "Hf₀.₅Zr₀.₅O₂ (ordered, in planes that alternate along c)", "note": "At 2 of its places the flat wall was no minimum, and all or part of it moved with no barrier. At its lowest place the wall is partway through a step. Holding it there costs more for a larger area, so the binding depends on the defects' spacing. The LDA's value may leave out a well halfway through the step.", "r²SCAN+rVV10": 0.382, "r²SCAN": 0.357, "PBEsol": 0.332, "LDA": 0.428, "HSE06": 0.336}], "agreement": {"margin": 0.02, "all methods": {"on_each_member's_sign": {"agree": 2, "disagree": 0}, "on_each_pair's_order": {"agree": 0, "disagree": 0, "too_close_to_tell": 1}}, "r²SCAN against r²SCAN+rVV10": {"on_each_member's_sign": {"agree": 2, "disagree": 0}, "on_each_pair's_order": {"agree": 1, "disagree": 0}, "mean_difference": 0.002, "mean_absolute_difference_as_percent_of_the_mean_size": 8.0, "mean_absolute_difference_in_changes_between_members_as_percent_of_their_mean_size": 62.8}, "PBEsol against r²SCAN+rVV10": {"on_each_member's_sign": {"agree": 2, "disagree": 0}, "on_each_pair's_order": {"agree": 1, "disagree": 0}, "mean_difference": -0.0275, "mean_absolute_difference_as_percent_of_the_mean_size": 8.1, "mean_absolute_difference_in_changes_between_members_as_percent_of_their_mean_size": 52.3}, "LDA against r²SCAN+rVV10": {"on_each_member's_sign": {"agree": 2, "disagree": 0}, "on_each_pair's_order": {"agree": 1, "disagree": 0}, "mean_difference": 0.0245, "mean_absolute_difference_as_percent_of_the_mean_size": 7.2, "mean_absolute_difference_in_changes_between_members_as_percent_of_their_mean_size": 50.0}, "HSE06 against r²SCAN+rVV10": {"on_each_member's_sign": {"agree": 2, "disagree": 0}, "on_each_pair's_order": {"agree": 0, "disagree": 0, "too_close_to_tell": 1}, "mean_difference": -0.011, "mean_absolute_difference_as_percent_of_the_mean_size": 10.3, "mean_absolute_difference_in_changes_between_members_as_percent_of_their_mean_size": 81.4}}}]}